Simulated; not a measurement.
{"reaction": "Al(CH3CH(CH3)O)(CH3)2 + CH3 → Al(CH3C(CH3)O)(CH3)2 + CH4", "what": "Abstraction in the gas: CH3 takes H from C.", "abbreviations": {"CH3CH(CH3)O": "isopropoxide"}, "about": "One reaction of two uncharged molecules in the gas. The first is a precursor for atomic layer or chemical vapour deposition, a fragment of one or the product of its earlier exchanges, and the other a co-reactant, etchant, by-product or radical that it may meet. Such reactions run where doses overlap, and are only analogues of those on a surface. The reaction was listed by rule, so the same pair may react faster in another way, and its molecules may never have been made. Each is taken as a monomer, though some, such as BH3 and many of Al's, dimerise. Formulas show which atoms are joined, and no multiple bonds.", "method": {"program": "PySCF 2.15.1, in Gaussian basis sets with density fitting. Elements beyond Kr have scalar-relativistic core potentials, and lighter ones no relativity.", "search": "The learned potential OrbMol-v2 searched each molecule's shapes, conformers and spins. It sought the path from random guesses with the bonds half made, and by drawing the free molecules together, and followed each saddle down on both sides. Isomers of one complex are taken to interconvert freely.", "structures": "The lowest few forms of each molecule and the lowest path's saddles were relaxed in ωB97X-D3(BJ), in def2-TZVP with def2-SVP on C and H. So were that path's intermediates, and the reactants' complex and the deepest one where the potential binds them by over 34 kJ/mol, in one whole spin. That functional also gave the harmonic vibrations (by finite differences), the dipoles, the Mayer bond orders and the Hirshfeld charges, whose free atoms are spherical, spin-restricted Hartree–Fock ones.", "energies": "Single points on those structures in def2-TZVPD, with no counterpoise correction. ωB97M-V is the main method, and each molecule has the spin that is lowest in it. Open shells are unrestricted, and so is a singlet saddle, pair's complex or molecule with a partly filled d shell, where ωB97X-D3(BJ) finds that lower. Those states were tested for stability only in that functional, from which the others start. The d⁰ molecules of Cr, Ru and Os were tested too, unless a doubt says otherwise, but are taken as open shells only where all four functionals prefer that by 8 kJ/mol or more, since exact exchange favours it. Other singlet molecules are restricted and untested. r²SCAN has no exact exchange, and usually puts barriers too low. Spin–orbit coupling is left out, but for the levels of free O, OH and halogen atoms, which are from separate first-order PBE0 runs in our DFT code.", "CCSD(T)": "On restricted Hartree–Fock orbitals with a frozen core, in def2-TZVPP, plus MP2's change on going to def2-QZVPP. It isn't extrapolated to a complete basis. Transition metals' outer s and p shells, and the d shells of Ga to Br and In to I, are correlated in these valence bases with no counterpoise correction, which overbinds their saddles and complexes (by up to 26 kJ/mol, or 39%, in a few tests in MP2).", "thermal_terms": "Ideal gases at 1 bar, of rigid rotors with unscaled harmonic vibrations, each in one conformer. The entropy of modes under about 100 cm⁻¹ is damped by Grimme's formula. All the methods share these terms.", "rates": "Transition-state theory from the free reactants over each saddle, with Eckart's tunnelling. That is in series with their meeting, as hard spheres 5 Å across, and with the products' parting, by detailed balance with such a meeting (or for a single product, with its falling apart at kT/h). They're forward rates, in the limit of high pressure, with any complex in a steady state. An error of 10 kJ/mol changes one eightfold at 300 °C. The shared entropies' error can be tenfold too, and isn't in the spread."}, "known_errors": ["Against measurements on small molecules, ωB97M-V missed three of our five marks. Its reaction enthalpies are off by 7 kJ/mol on average (8%) in 27 cases with no transition metal, which passed, and by 20 (24%) in 14 with one, which missed. Its 16 rates of abstraction are off threefold on average, which passed. Its 12 other rates are off twentyfold, and their changes between like cases by 106%, which missed. The worst are its only two of transition metals: Ti(NMe2)4 with NH3 is ten million times too slow, for no known reason, and Fe(CO)4 with H2, which changes spin, 20,000 times too fast. Its 20 activation energies are off by 7 kJ/mol (42%), which missed. In that order CCSD(T), which lacks that Ti case, is off by 6%, 16%, elevenfold, eightfold and 21%. Four more cases have no calculated rate. Nearly all the rates are of silanes and germanes, and none is of Mo, W, Ru, Rh or Ir, nor of an exchange between centres, a silylation, an addition to an oxo or a transfer of O.", "In 47 random cases with a rate, most of them small, a separate search from other random starts gave one over ten times higher in 1 (2%), by 300,000 times, and over ten times lower in 2.", "DFT refines only the potential's lowest saddle for a stage, unless that fails. "], "molecules": {"Al(CH3CH(CH3)O)(CH3)2": {"spin": "singlet", "reacting_bonds": ["C–H 1.11 Å, order 0.92"], "charges_e": ["Al +0.61", "C +0.03"], "dipole_D": 0.99, "symmetry_number": 1}, "CH3": {"spin": "doublet", "dipole_D": 0.0, "symmetry_number": 6}, "Al(CH3C(CH3)O)(CH3)2": {"spin": "doublet", "charges_e": ["Al +0.62"], "dipole_D": 0.88, "symmetry_number": 1}, "CH4": {"spin": "singlet", "reacting_bonds": ["C–H 1.10 Å, order 1.00"], "dipole_D": 0.0, "symmetry_number": 12}}, "reaction_enthalpy_at_298_K_kJ_mol": {"ωB97M-V": -53.1, "PW6B95-D3(BJ)": -63.4, "PBE0-D3(BJ)": -59.4, "r²SCAN-D4": -57.0, "CCSD(T)": -45.7, "range": "17.7 kJ/mol, 32% of their mean size", "signs": "agree"}, "of_which_zero_point_kJ_mol": 3.1, "reaction_entropy_at_298_K_J_mol_K": -3.1, "ωB97M-V_reaction_free_energy_at_1_bar_kJ_mol": {"100 °C": -52.0, "200 °C": -51.6, "300 °C": -51.1, "400 °C": -50.6}, "paths": [{"whole_spin": "doublet", "tries": 224, "path": "The lowest found. A lower one may exist.", "stages": [{"saddle_between": "the reactants' complex and the products' complex, by descents on the potential, whose saddle is like this one", "imaginary_mode_cm-1": "1354i", "enthalpy_over_the_free_reactants_at_298_K_kJ_mol": {"ωB97M-V": 29.4, "PW6B95-D3(BJ)": 17.6, "PBE0-D3(BJ)": 13.2, "r²SCAN-D4": 12.6, "range": "16.8 kJ/mol, 92% of their mean size", "signs": "agree"}, "of_which_zero_point_kJ_mol": -3.4, "entropy_at_298_K_J_mol_K": -140.6, "parting": ["C–H 1.26 Å, order 0.56"], "forming": ["C–H 1.47 Å, order 0.47"], "charge_on_the_first_reactants_atoms_e": 0.03, "spin_on_them": 0.44, "structure_Å": "Al 0.00 0.00 0.00; C 1.84 -0.25 0.59; H 2.08 0.41 1.44; H 1.99 -1.29 0.94; H 2.58 -0.07 -0.21; C -1.48 0.31 1.23; H -1.56 -0.52 1.96; H -2.44 0.40 0.71; H -1.32 1.23 1.82; C 1.26 0.84 -3.17; H 1.87 0.59 -4.05; H 1.94 1.08 -2.34; H 0.67 1.75 -3.41; C 0.33 -0.30 -2.80; H 1.08 -1.29 -2.55; C -0.57 -0.77 -3.93; H 0.02 -1.05 -4.82; H -1.16 -1.64 -3.61; H -1.27 0.04 -4.22; O -0.41 -0.04 -1.66; C 1.85 -2.49 -2.19; H 2.83 -2.11 -1.89; H 1.86 -3.08 -3.12; H 1.27 -2.94 -1.38"}], "lowest_complexes_found": [{"what": "the reactants' complex", "enthalpy_over_the_free_reactants_at_298_K_kJ_mol": {"ωB97M-V": -22.8, "PW6B95-D3(BJ)": -28.1, "PBE0-D3(BJ)": -27.4, "r²SCAN-D4": -29.7, "range": "6.9 kJ/mol, 26% of their mean size", "signs": "agree"}, "entropy_at_298_K_J_mol_K": -135.0, "parting": ["C–H 1.11 Å, order 0.92"], "forming": ["C–H 3.42 Å, order 0.00"], "other_bonds_between_the_two": ["Al–C 2.47 Å, order 0.37"], "charge_on_the_first_reactants_atoms_e": -0.16, "spin_on_them": 0.19}]}], "rates": {"°C": [100, 200, 300, 400], "log10_rate_constant_cm3_per_molecule_and_s": {"ωB97M-V": [-17.4, -16.6, -16.0, -15.5], "PW6B95-D3(BJ)": [-15.8, -15.3, -14.9, -14.6], "PBE0-D3(BJ)": [-15.2, -14.8, -14.5, -14.2], "r²SCAN-D4": [-15.1, -14.7, -14.4, -14.2], "range": [2.3, 1.9, 1.6, 1.3]}, "ωB97M-V_log10_chance_per_collision": [-8.2, -7.4, -6.8, -6.4], "ωB97M-V_limited_at_300_°C_by": "a saddle", "ωB97M-V_tunnelling_factor_at_the_highest_saddle": [3.5, 2.1, 1.7, 1.5]}, "run_times": ["search over shapes, conformers and spins, with the learned potential OrbMol-v2, 4 runs (4 to 20 atoms): 9 to 100 s each on 4 vCPUs (AMD EPYC, Intel Xeon).", "ωB97X-D3(BJ) relaxations and vibrations, and single points in four functionals, in PySCF, 2 runs (19 to 20 atoms): 726 to 1,784 s each on 8 vCPUs (AMD EPYC).", "ωB97X-D3(BJ) relaxations and vibrations, and single points in four functionals, in PySCF, 2 runs (4 to 5 atoms): 15 to 17 s each on 4 vCPUs (AMD EPYC).", "search for a reaction's path, with the learned potential OrbMol-v2, 2 runs (24 atoms): 446 to 601 s each on 16 vCPUs (Intel Xeon).", "ωB97X-D3(BJ) saddle search and vibrations, and single points in four functionals, in PySCF (24 atoms): 1,926 s on 8 vCPUs (AMD EPYC).", "ωB97X-D3(BJ) relaxation of a complex, its vibrations, and single points in four functionals, in PySCF (24 atoms): 1,961 s on 8 vCPUs (AMD EPYC).", "CCSD(T) in a triple-zeta basis, and MP2 in that and a quadruple-zeta one, in PySCF (20 atoms): 2,099 s on 16 vCPUs (Intel Xeon).", "CCSD(T) in a triple-zeta basis, and MP2 in that and a quadruple-zeta one, in PySCF, 2 runs (4 to 5 atoms): 7 to 11 s each on 4 vCPUs (AMD EPYC).", "CCSD(T) in a triple-zeta basis, and MP2 in that and a quadruple-zeta one, in PySCF (19 atoms): 8,367 s on 32 vCPUs (AMD EPYC)."]}